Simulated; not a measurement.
{"material": "F-43m GaP(100) on I-42m Ag₂ZnSnS₄(001)", "family": "junctions of semiconductors and insulators", "design": {"substrate": "Ag2ZnSnS4", "film": "GaP", "fit": 1}, "method": "One abrupt interface between two stoichiometric slabs in vacuum, at 0 K, with the film strained to the substrate. Indices are on the axes of each space group's standard setting. Each crystal was relaxed beforehand in r²SCAN+rVV10 in VASP. The learned potential PET-MAD ranked its faces and endings, and with D3 chose the arrangement, and but for magnetic metals and some other magnets set the film's thinning and inner displacements and each slab's far face, which DFT holds as they are. r²SCAN+rVV10 in our DFT code (PAW, 480 eV, dipole correction) relaxed up to 6 Å on each side of the interface, and the same atoms of each slab alone, for up to three pairs of endings. The values are those of the pair with the highest work of separation less the cost of its two cuts, which is the potential's less what the bare slabs gain in DFT. Band edges are those of the unstrained bulk crystals in HSE06, plus any spin–orbit shift from r²SCAN in VASP, lined up by the atoms' potentials in each slab's middle, and followed to the interface along any field there.", "check_against_measurements": {"summary": "The valence offsets were compared with published measurements on 103 pairs, whatever face was measured, and the conduction offsets on 40, many of them derived from measured gaps. They were 0.91 and 0.93 eV off (root mean square). Half of the valence offsets were within 0.38 eV, but 19 missed by over 1 eV, and the worst by 3.9 eV. Sorted afterwards, those with a face that is said to be made neutral by a partly filled plane, or with a warning of a field, did no better than predicting no change, and those with a gap of over 6 eV were about 1.2 eV off. The work and the dipole are unchecked. About a fifth of the library was added after this comparison: most of its magnets, ordered alloys and semimetals, every crystal of over 24 atoms, and those with Pr, Nd or a noble gas.", "properties": {"valence offset": {"bar": "missed, with a mean error in a change of 0.92 eV, against a bar of 0.35 and 1.76 for predicting no change", "least_change_taken_as_resolved": "0.95 eV"}, "conduction offset": {"bar": "missed, with a mean error in a change of 0.70 eV, against a bar of 0.35 and 1.42 for predicting no change", "least_change_taken_as_resolved": "0.95 eV"}}}, "warnings": ["Nothing tests how far the two crystals would react in time, or whether this interface could be grown. Other faces, endings or oxygen contents can give very different values."], "caution": "Some of these results are doubtful; see the notes after them.", "substrate": {"formula": "Ag2ZnSnS4", "space_group": "I-42m", "lattice_lengths_A": [5.451, 5.451, 12.152], "face": "(001)", "cells_in_the_ending": 1, "outer_planes_before_relaxing": "Ag, S₂ at 1.6 Å (the cut goes through a plane of Ag₂, and leaves it partly filled, with Ag)", "on_the_relaxed_bare_face": "each element's outermost atom lies at a depth of 0.0 Å for Ag, 0.4 Å for S, 1.8 Å for Zn and 1.9 Å for Sn", "hse06_gap_eV": 1.32, "r2scan_rvv10_gap_without_spin_orbit_coupling_eV": 0.64, "spin_orbit_coupling_included": true, "bare_ionisation_energy_eV": 5.62, "bare_electron_affinity_eV": 4.3}, "film": {"formula": "GaP", "space_group": "F-43m", "lattice_lengths_A": [5.434, 5.434, 5.434], "face": "(100)", "cells_in_the_ending": 2, "outer_planes_before_relaxing": "Ga, P₂ at 1.4 Å, Ga₂ at 2.7 Å", "on_the_relaxed_bare_face": "each element's outermost atom lies at a depth of 0.0 Å for Ga and 0.2 Å for P", "note": "The lattice lengths are the unstrained crystal's, and the bare levels the strained film's.", "hse06_gap_eV": 2.21, "r2scan_rvv10_gap_without_spin_orbit_coupling_eV": 1.79, "spin_orbit_coupling_included": true, "bare_ionisation_energy_eV": 5.31, "bare_electron_affinity_eV": 3.1}, "fit": "2 cells of GaP(100) on 1 of Ag₂ZnSnS₄(001), with [001] along [100], in 29.7 Å² and 60 atoms; the film is strained by +0.3% and +0.3% in the plane and −0.3% along its normal", "values": {"valence_offset_eV": 1.15, "conduction_offset_eV": 2.04, "work_of_separation_J_per_m2": 1.39, "shortest_distance_across_A": 2.39, "interface_dipole_eV": 0.84, "alignment": "staggered (type II), with the lower conduction edge in Ag₂ZnSnS₄ and the higher valence edge in GaP"}, "standard_errors": {"valence_offset_eV": 0.2, "conduction_offset_eV": 0.2, "interface_dipole_eV": 0.2}, "definitions": {"valence_offset_eV": "The film's valence edge less the substrate's.", "conduction_offset_eV": "The film's conduction edge less the substrate's.", "work_of_separation_J_per_m2": "The energy to part the interface into two relaxed slabs, with the film still strained.", "shortest_distance_across_A": "The shortest distance between an atom of the substrate and one of the film.", "interface_dipole_eV": "How far joining raises the film's levels against the substrate's, from where a common vacuum level puts them.", "standard_errors": "Rough allowances for tied endings, a field in a slab, charge in r²SCAN's bands or a semimetal's gap on the k-mesh. They aren't statistical, and leave out the method's own error."}, "search": ["the learned potential PET-MAD, with D3's dispersion, relaxed 32 placings of 2 pairs of endings, and has a work of separation of 1.41 J/m² for this one", "Ag₂ZnSnS₄ ends, before relaxing and in one cell of its face, in Ag, S₂ at 1.6 Å (the cut goes through a plane of Ag₂, and leaves it partly filled, with Ag)", "GaP(100) is made neutral by a partly filled outer plane, and ends, before relaxing and in 2 cells of its face, in Ga, P₂ at 1.4 Å, Ga₂ at 2.7 Å"], "other_endings": ["in the same DFT with GaP ending in P, Ga₂ at 1.4 Å, P₂ at 2.7 Å, which ranks 1.03 J/m² behind: valence offset +0.51 eV, conduction offset +1.40 eV, dipole +1.60 eV and work of separation 0.73 J/m², with a bare ionisation energy of 6.71 eV for GaP and P–S nearest across (its joined cell's furthest atom, of Ag, moved 0.81 Å; less sure, for a field in a slab, states deep in a bare slab's gap and the start of a reaction or of mixing)"], "bonding": "shortest distance across 2.39 Å (P–Ag, the film's atom first); contacts within 1.17 times their covalent radii and 0.7 Å of both atoms' shortest: P–Ag 6.7 per nm² at 2.39 Å, Ga–S 6.7 per nm² at 2.48 Å", "structure": {"cell_A": [[5.451, 0.0, 0.0], [0.0, 5.451, 0.0], [0.0, 0.0, 56.0]], "symbols": "Ag S S Zn Sn S S Ag Ag S S Zn Sn S S Ag Ag S S Zn Sn S S Ag Ag S S Zn Sn S S Ag Ga P P Ga Ga P P Ga Ga P P Ga Ga P P Ga Ga P P Ga Ga P P Ga Ga P P Ga", "substrate_atoms": 32, "positions_from_the_learned_potential_A": [[2.72, 0.0, 7.57], [1.13, 1.62, 7.98], [4.31, 3.84, 7.98], [2.72, 2.73, 9.37], [5.45, 0.0, 9.43], [4.03, 1.4, 10.82], [1.42, 4.07, 10.82], [0.0, 2.73, 12.46], [2.73, 0.0, 12.46], [4.12, 4.12, 14.1], [1.33, 1.33, 14.1], [0.0, 0.0, 15.5], [2.73, 2.73, 15.5], [1.33, 4.12, 16.9], [4.12, 1.33, 16.9], [2.73, 0.0, 18.53], [0.0, 2.73, 18.53], [1.4, 1.4, 20.17], [4.05, 4.05, 20.17], [2.73, 2.73, 21.57], [0.0, 0.0, 21.57], [4.05, 1.4, 22.97], [1.4, 4.05, 22.97], [0.0, 2.73, 24.61], [2.73, 0.0, 24.61], [4.15, 4.11, 26.28], [1.3, 1.34, 26.28], [5.45, 5.44, 27.66], [2.73, 2.72, 27.66], [1.43, 4.24, 29.08], [4.02, 1.2, 29.08], [5.45, 2.71, 30.49], [0.0, 5.44, 48.43], [3.92, 3.89, 48.3], [1.54, 1.52, 48.3], [0.0, 2.71, 46.86], [2.73, 5.43, 46.86], [4.09, 1.34, 45.48], [1.36, 4.07, 45.48], [0.01, 5.43, 44.13], [2.73, 2.71, 44.14], [4.09, 4.08, 42.78], [1.37, 1.35, 42.78], [0.0, 2.71, 41.42], [2.73, 5.44, 41.42], [4.09, 1.35, 40.07], [1.37, 4.08, 40.07], [0.0, 5.44, 38.71], [2.73, 2.71, 38.71], [4.09, 4.08, 37.36], [1.37, 1.35, 37.36], [0.0, 2.71, 36.01], [2.73, 5.44, 35.99], [4.1, 1.37, 34.65], [1.35, 4.06, 34.66], [0.0, 5.44, 33.29], [2.73, 2.72, 33.29], [4.11, 4.06, 31.94], [1.34, 1.37, 31.95], [2.73, 5.45, 30.81]], "relaxed_positions_A": [[2.72, 0.0, 7.57], [1.13, 1.62, 7.98], [4.31, 3.84, 7.98], [2.72, 2.73, 9.37], [5.45, 0.0, 9.43], [4.03, 1.4, 10.82], [1.42, 4.07, 10.82], [0.0, 2.73, 12.46], [2.73, 0.0, 12.46], [4.12, 4.12, 14.1], [1.33, 1.33, 14.1], [0.0, 0.0, 15.5], [2.73, 2.73, 15.5], [1.33, 4.12, 16.9], [4.12, 1.33, 16.9], [2.73, 0.0, 18.53], [0.0, 2.73, 18.53], [1.4, 1.4, 20.17], [4.05, 4.05, 20.17], [2.73, 2.73, 21.57], [0.0, 0.0, 21.57], [4.05, 1.4, 22.97], [1.4, 4.05, 22.97], [0.0, 2.73, 24.61], [2.73, 0.0, 24.61], [4.15, 4.11, 26.26], [1.3, 1.34, 26.26], [5.45, 5.45, 27.67], [2.73, 2.72, 27.65], [1.42, 4.22, 29.08], [4.03, 1.22, 29.08], [5.45, 2.72, 30.51], [0.0, 5.44, 48.44], [3.92, 3.9, 48.31], [1.54, 1.52, 48.31], [0.0, 2.71, 46.87], [2.73, 5.43, 46.87], [4.09, 1.35, 45.49], [1.36, 4.08, 45.49], [0.01, 5.44, 44.14], [2.73, 2.71, 44.14], [4.09, 4.08, 42.79], [1.37, 1.35, 42.79], [0.0, 2.72, 41.43], [2.73, 5.44, 41.43], [4.09, 1.35, 40.08], [1.37, 4.08, 40.08], [0.0, 5.44, 38.72], [2.73, 2.72, 38.72], [4.09, 4.08, 37.37], [1.37, 1.35, 37.37], [0.0, 2.72, 36.02], [2.73, 5.44, 36.0], [4.1, 1.37, 34.65], [1.35, 4.07, 34.66], [0.0, 5.44, 33.3], [2.73, 2.72, 33.29], [4.11, 4.07, 31.94], [1.35, 1.37, 31.94], [2.73, 5.45, 30.79]], "largest_force_eV_per_A": 0.022}, "notes_on_the_results": {"known_limit": "Our DFT code often warns that a k-mesh, which is shifted off Γ, lacks the crystal's symmetry. For 107 bulk crystals with that warning, the HSE06 gaps were within 0.1 eV of VASP's. Its effect on the slabs is untested. ", "warnings": ["Ag₂ZnSnS₄'s bare levels, and so the dipole, are those of its partly filled plane, and may be far from a real surface's. So may the line-up, where the crystals hardly bond.", "GaP's bare levels, and so the dipole, are those of its partly filled plane, and may be far from a real surface's. So may the line-up, where the crystals hardly bond.", "In r²SCAN's narrower gaps the two crystals' bands overlap, so charge that passes between them may make the offsets too small."]}, "run_times": ["structure search with the learned potential PET-MAD and D3 (60 atoms): 87 s on 16 vCPUs (AMD EPYC).", "r²SCAN+rVV10 potentials and edges of a bulk crystal in our DFT code, 2 runs (2 to 8 atoms): 3 to 5 s each on 16 vCPUs (AMD EPYC).", "HSE06 band edges of a bulk crystal in our DFT code, 2 runs (2 to 8 atoms): 8 to 12 s each on 16 vCPUs (AMD EPYC, Intel Xeon).", "r²SCAN+rVV10 relaxation of a slab in our DFT code, 5 runs (28 to 60 atoms): 20 to 300 s each on 16 vCPUs (AMD EPYC, Intel Xeon).", "r²SCAN+rVV10 single point of a slab in our DFT code, 5 runs (28 to 60 atoms): 9 to 97 s each on 16 vCPUs (AMD EPYC, Intel Xeon)."]}